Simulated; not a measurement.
{"formula": "RnF4", "space_group": "P2_1/c", "property": "Bader charges", "method": {"name": "r²SCAN+rVV10, with Bader's analysis of the density", "program": "our DFT code", "known_error": "In our tests on over 100 crystals, our DFT code's and VASP's mean charges of an element differed by 0.01 e in the median, and by about 0.3 e at most, in perchlorates, where our DFT code's match a calculation with all the electrons."}, "notes": ["A Bader charge is not an oxidation state: in a salt it's usually smaller, and in an alloy it also counts how the atoms share the space.", "Our own script averages the atoms' charges, and gives any maximum of the density on a bond between two like atoms of a non-metal or metalloid to those atoms.", "The values leave out spin–orbit coupling.", "The remaining notes are on the crystal's structure and ground state.", "Nearly all the compounds of Rn from which the hull is built are copies of like elements' compounds, so a missing competing phase is likelier than usual.", "In a crystal of molecules, the gap in r²SCAN+rVV10 was typically 35 to 45% narrower than by G₀W₀ in our tests."], "values": {"mean_charges_e": {"Rn": 2.52, "F": -0.63}, "mean_basin_volumes_Å3": {"Rn": 20.5, "F": 14.9}}, "structure": {"cell": {"a": 4.699, "b": 5.547, "c": 6.981, "beta": 118.1}, "sites": [["Rn", "2a", 0, 0, 0], ["F", "4e", 0.0404, 0.0148, 0.3039], ["F", "4e", 0.4279, 0.6803, 0.6245]], "relaxed_in": "r²SCAN+rVV10", "starting_structure": "a guess, made by putting other elements into another crystal's structure, with its cell estimated from like compounds, by learned potentials and a fit to DFT's volumes"}, "ground_state": {"method": "r²SCAN+rVV10", "program": "our DFT code", "energy_above_hull_meV_per_atom": 0, "magnetic_order": "none"}, "notes_on_the_results": {"notes": ["The remaining notes are on the crystal's structure and ground state.", "Spin–orbit coupling, left out unless a result names it, is strong in Rn. In our tests it narrowed the gap of well-separated Rn atoms by 1.0 eV and RnF₂'s by 0.6, and lowered RnF₂'s formation energy by 0.4 eV per Rn atom."]}, "run_times": {"this_property": ["Our DFT code, r²SCAN+rVV10 single point with Bader charges (10 atoms, 240 k-points): 37 s on 4 vCPUs (Intel Xeon)."]}}